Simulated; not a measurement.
{"formula": "Sr5Pa5O18", "space_group": "P-1", "property": "Bader charges", "method": {"name": "r²SCAN, with Bader's analysis of the density", "program": "our DFT code", "known_error": "In our tests on over 100 crystals, our DFT code's and VASP's mean charges of an element differed by 0.01 e in the median, and by about 0.3 e at most, in perchlorates, where our DFT code's match a calculation with all the electrons."}, "notes": ["Sites are numbered by element in the order of the structure's list, and are given only where an element's atoms differ by 0.05 e or more.", "A Bader charge is not an oxidation state: in a salt it's usually smaller, and in an alloy it also counts how the atoms share the space.", "Our own script averages the atoms' charges, and gives any maximum of the density on a bond between two like atoms of a non-metal or metalloid to those atoms.", "Electrons between the atoms, as in an electride, count as an atom's unless the density has a maximum there.", "The values leave out spin–orbit coupling.", "The remaining notes are on the crystal's structure and ground state.", "Few compounds of Pa have been made, so a missing competing phase is likelier than usual.", "Without a U, r²SCAN can turn an insulating oxide or halide with moments into a metal.", "r²SCAN can give a metal moments that are too large, or that the real one lacks, and can choose the wrong order."], "caution": "The crystal's structure or ground state is in some doubt; see the notes after the results.", "structure": {"cell": {"a": 6.976, "b": 7.829, "c": 8.794, "alpha": 101.06, "beta": 97.88, "gamma": 107.23}, "sites": [["Sr", "1a", 0, 0, 0], ["Sr", "2i", 0.2024, 0.3982, 0.4183], ["Sr", "2i", 0.4072, 0.806, 0.8046], ["Pa", "1c", 0, 0.5, 0], ["Pa", "2i", 0.2104, 0.9243, 0.4157], ["Pa", "2i", 0.3706, 0.3008, 0.8061], ["O", "2i", 0.0021, 0.2643, 0.8225], ["O", "2i", 0.0222, 0.6733, 0.8504], ["O", "2i", 0.1395, 0.1513, 0.577], ["O", "2i", 0.1758, 0.7146, 0.5304], ["O", "2i", 0.2469, 0.1089, 0.2778], ["O", "2i", 0.3347, 0.1001, 0.9295], ["O", "2i", 0.3349, 0.5567, 0.008], ["O", "2i", 0.4544, 0.4983, 0.6847], ["O", "2i", 0.5025, 0.8939, 0.3505]], "relaxed_in": "r²SCAN", "starting_structure": "a guess, made by putting other elements into another crystal's structure, and relaxing or resizing it with learned potentials"}, "values": {"mean_charges_e": {"Sr": 1.64, "Pa": 2.94, "O": -1.27}, "charges_of_unlike_sites_e": {"O1": -1.28, "O2": -1.2, "O3": -1.27, "O4": -1.28, "O5": -1.26, "O6": -1.3, "O7": -1.29, "O8": -1.28, "O9": -1.3}, "mean_basin_volumes_Å3": {"Sr": 16.9, "Pa": 15.8, "O": 15.4}}, "ground_state": {"method": "r²SCAN", "program": "our DFT code", "energy_above_hull_meV_per_atom": 9, "magnetic_order": "ferromagnetic", "kind_of_order_is_decided_in_this_method": false}, "notes_on_the_results": {"notes": ["The remaining notes are on the crystal's structure and ground state.", "The magnetic order is undecided, since the lowest states are too close to rank with confidence.", "The ground state's Fermi level lies about 0.2 eV below a gap of about 3.4 eV, with 1 hole between them for every 28 atoms. A functional without exact exchange, or a high symmetry, can spread out a carrier that the real crystal traps.", "Spin–orbit coupling takes the ground state's largest spin moment from 0.18 to 0.12 μB."]}, "run_times": {"this_property": ["Our DFT code, r²SCAN single point with Bader charges (28 atoms, 252 k-points, spin-polarised): 8.4 min on 16 vCPUs (Intel Xeon)."]}}